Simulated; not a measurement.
{"film": "amorphous InGaZnO₄", "defect": "one F in place of an O", "series": "F atoms in place of O in amorphous InGaZnO₄, from site to site", "method": "Plane-wave PAW DFT in our DFT code, at the one k-point (¼, ¼, ¼) and at the film's own fixed lattice. r²SCAN found the structures, with the middle of a smooth cutoff at 330 eV in the searches and then at 540 eV. HSE06, DD-PBE0 and HISS are single points at those structures, at 510 eV. DD-PBE0 has 1/ε∞ = 0.276 of exact exchange, by the film's calculated ε∞, and HISS is a double range-separated hybrid. An even number of electrons was relaxed without spin, and then tested for a lower magnetic state in r²SCAN, but not in the hybrids. \"HSE06, relaxed\" is no single point, but has each structure converged again in HSE06. At each charge DFT relaxed starting structures about the site. Where a first round of those gave a form of the wanted sort, with an even number of electrons, a learned potential proposed more. The lowest form of that sort was taken, which needn't be the lowest in the cell. Where hops were searched, it then settled, step by step, into any lower minimum that it reaches with its charge kept, either over less than 0.2 eV or, if that minimum is no hop away, by a way no higher than its lowest hop. The film wasn't annealed about it. At +1 it's the ion F⁻ at the chosen O's site, or within 2.5 Å of it. At −1, r²SCAN searched for a form that traps two further electrons on metals, of which one lies within 4.2 Å of that site or of the ion. Where there is none, or the level (+1/−1) lies over the conduction edge, it's a shallow donor as far as this search shows, and any such trap is at most metastable. Its starts had the ion at or beside its site, so that form and level are for an ion that has had no time to diffuse away. Parting into a neutral vacancy and a distant ion is often lower, and is estimated apart, where both were calculated. That adds the vacancy's formation energy to that of the added ion that is its cell's lowest in r²SCAN, with no interaction or barrier. Charge 0 wasn't searched, since all three traps of one electron that we tested gave it to the band in a larger cell. A hop moves the defect by over 1.5 Å, or changes which anions are bonded to each other. It keeps its charge all the way, and in r²SCAN has a barrier back of at least 0.15 eV. Ways on which the charge leaves for a band weren't aimed at, and don't count. A move of under 2.5 Å counts only if the ion both loses a metal and gains one. Changing places with an O was hardly searched. A hop may only cross the void that it's in, and leaving that can take several times as much, so the lowest doesn't show how mobile it is. Its hops were aimed at places between the film's atoms. Most leave its own site vacant, though an O may move in. Those by way of a second vacancy, which may be far lower, weren't searched. A hop's barrier is r²SCAN's highest saddle over the start, with no zero-point energy or correction for images. Where it has several, those within 0.1 eV of that one were tested too, and some lower ones, as where its prefactor is large. Its rate adds the waiting time over any of them that lengthens the wait by a quarter or more in some method. An untested one may still be the slowest. A rate is along that one way, and counts no time in any minimum but the start. A hop's end may fall further. A single hop may be undone, so these aren't the activation energies of diffusion. Climbing-image nudged elastic bands (NEBs) ran towards the likeliest neighbouring minima. A saddle was sought at each hump, and any that converged was relaxed down both sides, until saddles, or NEBs with no hump, joined the two ends, or a few rounds had run. The lowest hops found are given, with each sort of end in turn. Rates are from harmonic transition-state theory with quantum modes and no thermal expansion, times Skodje and Truhlar's tunnelling factor for a parabolic barrier. A prefactor is one saddle's rate divided by exp(−barrier/kT), so it includes the zero-point energy, which the barrier leaves out. Every method's rate has r²SCAN's prefactor, in which any other mode within 15 cm⁻¹ of zero counts as 15. The modes are the whole cell's, at the lower cutoff. Structures and charges are r²SCAN's. A way that was still unjoined after a few rounds of NEBs was dropped, unless those put it under every joined hop, in which case more were run. In, Ga and Zn count as bonded to O, F or N within 2.65, 2.35 and 2.5 Å, and to Cl within 0.35 more. Two anions are bonded within 2.1 Å, or 2.3 with Cl. A metal's count of O leaves out an added O₂. Its bond to O is broken or made if it passes that length by 0.15 Å on both sides.", "film's_making": "The film is modelled by 8 cubic, periodic and stoichiometric cells of 168 atoms, with no surface and no hydrogen of their own. A learned potential cooled each from a melt, at 10 K/ps from 1,900 to 700 K, at no pressure. r²SCAN relaxed the cells to zero pressure, though a cube keeps a shear stress of about 1 GPa, and aged them: it put a vacancy (neutral, and +2) or a proton at each O, or a hydride beside each metal atom, relaxed, undid that and relaxed again, and kept any form that was over 0.04 eV lower with no O–O or metal–metal bond. A wider search can still find lower ones. A sputtered or ALD film isn't made so, and its structure may differ.", "known_errors": "At 14 sites of seven such defects in two compositions, r²SCAN's search was repeated with about twice the starts and paths. Two, of F and Cl in an O's place, found lower starts and hadn't ended. Of the others' 14 lowest barriers, eight stayed within 0.05 eV, and six fell, by 3 to 23%, so a lower hop is often missed. Converged again in cells four times as large, in r²SCAN at the lower cutoff, 13 barriers moved by 0.06 eV (root mean square; 4% of their mean), and one of them by about 20%. Another, which moves 26 atoms, didn't converge there. At the same structures, 94 r²SCAN barriers, none of them O₂'s, differed in VASP by 0.05 eV (root mean square; 4% of their mean), and the oxide ion's by 9%. Against the RPA at the same structures, 131 barriers of F, Cl, N₂ and the oxide ion differed by 8% in r²SCAN, 4% in HSE06, 5% in DD-PBE0 and 14% in HISS (root mean squares, over their mean of 1.3 eV). These defects' prefactors weren't tested, and nor was the harmonic approximation.", "lab_check": "We know of no measured barrier or rate that is surely this defect's, so these values are unchecked.", "cell": {"atoms": "In24 Ga24 Zn24 O96", "side_Å": 12.92, "film's_density_g/cm³": 5.84}, "site": "cell 8, site 160 (InZn3), an O that was chosen at random, apart from its cell's others", "charges": [{"charge": "+1", "start": {"it_is": "a fluoride ion", "its_anions": [{"atom": "F", "its_metals_(and_how_many_O_each_has)": "Zn at 2.03 Å (3 O), Zn at 2.11 Å (3 O), In at 2.16 Å (5 O)", "Bader_charge_e": -0.79}]}, "search": "18 relaxations at neighbouring places, 11 NEBs and 14 saddles, some of which may be the same", "hops": [{"hop": "F changes places with an O", "its_move_Å": 2.97, "its_metals": {"kept": "none", "lost": "InZn2", "gained": "InZn2"}, "from_its_site_at_the_start_and_the_end_Å": [0.2, 2.9], "an_O_ends_within_1_Å_of_where_it_was": true, "saddles_on_the_way": 1, "film's_change": {"furthest_move": "F by 2.97 Å", "move_over_0.5_Å": "1 F, 1 O and 1 Zn", "bonds_broken": "1 In–O and 1 Zn–O", "bonds_made": "1 In–O and 1 Zn–O"}, "saddle": {"its_unstable_mode_moves_most": "F", "its_anions": [{"atom": "F", "its_metals_(and_how_many_O_each_has)": "Zn at 2.04 Å (4 O), Ga at 2.14 Å (5 O), Zn at 2.19 Å (4 O), Ga at 2.29 Å (4 O)", "Bader_charge_e": -0.82}], "atoms_within_3.5_Å_of_the_moving_F_xyz": "F 0.00 0.00 0.00; Zn -1.49 -1.13 -0.82; Ga 0.99 1.57 1.07; Zn 0.99 0.93 -1.72; Ga -0.32 -1.21 1.92; O 2.34 0.68 0.04; O -2.01 -0.81 1.16; O -0.52 -0.06 -2.45; O 0.93 0.10 2.38; O -0.74 2.39 1.43; O 0.78 2.70 -0.77; O 0.78 -2.57 1.27; In -2.62 1.26 1.20; Zn 2.77 -0.47 1.54; O -2.53 2.20 -0.80", "imaginary_wavenumber_cm⁻¹": 74}, "end": {"it_is": "a fluoride ion", "its_anions": [{"atom": "F", "its_metals_(and_how_many_O_each_has)": "Zn at 2.00 Å (4 O), Zn at 2.12 Å (3 O), In at 2.46 Å (5 O)", "Bader_charge_e": -0.8}]}, "end_over_the_start_eV": {"r²SCAN": -0.42, "HSE06": -0.46, "DD-PBE0": -0.46, "HISS": -0.46, "HSE06, relaxed": -0.46}, "barrier_eV": {"r²SCAN": 1.93, "HSE06": 2.04, "DD-PBE0": 2.07, "HISS": 2.28, "HSE06, relaxed": 2.03}, "barrier's_range_across_methods": {"eV": 0.35, "percent_of_their_mean": 17}, "zero-point_change_eV": -0.07, "rates": {"100 °C": {"prefactor_THz": 260.0, "log10_of_the_rate_per_second": {"r²SCAN": -11.6, "HSE06": -13.1, "DD-PBE0": -13.5, "HISS": -16.3, "HSE06, relaxed": -13.1}, "range_in_decades": 4.8}, "250 °C": {"prefactor_THz": 200.0, "log10_of_the_rate_per_second": {"r²SCAN": -4.2, "HSE06": -5.3, "DD-PBE0": -5.6, "HISS": -7.6, "HSE06, relaxed": -5.3}, "range_in_decades": 3.4}, "400 °C": {"prefactor_THz": 180.0, "log10_of_the_rate_per_second": {"r²SCAN": -0.2, "HSE06": -1.0, "DD-PBE0": -1.2, "HISS": -2.8, "HSE06, relaxed": -1.0}, "range_in_decades": 2.6}}}], "barriers_of_the_other_hops_that_were_found,_in_r²SCAN_at_the_lower_cutoff_eV": [2.0, 2.37, 2.57, 2.67], "notes": ["r²SCAN's search also met a minimum 0.42 eV under the start, with the defect 3.0 Å away and 3 of the atoms moved by over 0.5 Å."]}], "note_on_the_runs": "A run of rough relaxations has up to four, with the time of all and the steps of the longest.", "run_times": ["rough r²SCAN relaxations of a search, in our DFT code, 5 runs (168 atoms): 786 to 2,941 s each on 4 vCPUs (AMD EPYC, Intel Xeon).", "rough r²SCAN bands, with their saddles and descents, in our DFT code, 11 runs (168 atoms): 1,053 to 3,928 s each on 4 vCPUs (AMD EPYC, Intel Xeon).", "r²SCAN saddle search and single point, in our DFT code (168 atoms): 467 s on 8 vCPUs (Intel Xeon).", "single points in HSE06, DD-PBE0, HISS, with the search for lower states, in our DFT code, 2 runs (168 atoms): 41 to 43 s each on one H100.", "HSE06 saddle search and single point, in our DFT code (168 atoms): 30 s on one H100.", "r²SCAN relaxation and single point, in our DFT code (168 atoms): 207 s on 8 vCPUs (AMD EPYC).", "HSE06 relaxation and single point, in our DFT code (168 atoms): 23 s on one H100.", "the whole cell's rough r²SCAN force constants, by finite differences, in our DFT code, 2 runs (168 atoms): 208 to 209 s each on one H100."]}